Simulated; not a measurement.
{"material": "Pbcn FeAl₃Si₂(001) on I-4 ZnAl₂Te₄(100)", "family": "metals on semiconductors and insulators", "design": {"substrate": "ZnAl2Te4", "film": "FeAl3Si2", "fit": 1}, "method": "One abrupt interface between two stoichiometric slabs in vacuum, at 0 K, with the film strained to the substrate. Indices are on the axes of each space group's standard setting. Each crystal was relaxed beforehand in r²SCAN+rVV10 in VASP. The learned potential PET-MAD ranked its faces and endings, and with D3 chose the arrangement, and but for magnetic metals and some other magnets set the film's thinning and inner displacements and each slab's far face, which DFT holds as they are. r²SCAN+rVV10 in our DFT code (PAW, 480 eV, dipole correction) relaxed up to 6 Å on each side of the interface, and the same atoms of each slab alone, for up to three pairs of endings. The values are those of the pair with the highest work of separation less the cost of its two cuts, which is the potential's less what the bare slabs gain in DFT. Band edges are those of the unstrained bulk crystals in HSE06, plus any spin–orbit shift from r²SCAN in VASP, lined up by the atoms' potentials in each slab's middle, and followed to the interface along any field there.", "check_against_measurements": {"summary": "The barriers were compared with published measurements on 249 pairs, whatever face was measured and with a pair's two barriers related by its measured gap, and were 0.45 eV off for electrons and 0.53 for holes (root mean square), with the largest misses on wide gaps. Their differences between two substrates under one metal beat predicting none, though for electrons only narrowly without the gaps of over 5 eV, but those between two metals on one substrate didn't: they were 0.44 eV off against 0.38, though 70% of those measured at 0.2 eV or more had the right sign. The works were compared with those of 62 pairs, mostly from liquid drops on ceramics or glass and then raised by 28% (the median by which the solid metals' calculated surface energies exceed their liquids' measured surface tensions), and were 0.76 J/m² too high on average, most of all on nitrides, SiC and diamond, and their differences were worse than predicting none (1.04 against 0.54 J/m²). The dipole is unchecked. Where two metals' barriers were calculated to differ by 0.65 eV or more, the measured difference was typically a third of that, so a ranking of metals is the calculation's, and may not hold in real contacts. The 25 electron barriers that were calculated at 0.6 eV or less, with 1.5 eV or more for holes, were 0.5 eV too low on average. About a fifth of the library was added after this comparison: most of its magnets, ordered alloys and semimetals, every crystal of over 24 atoms, and those with Pr, Nd or a noble gas. Eleven electron barriers with those metals, seven of them Cr's, were then 0.77 eV off, or 0.43 without Cr on BN, which was 2.2 eV too low. Three more were stopped unfinished.", "properties": {"electron barrier": {"bar": "missed, with an error in a change of substrate of 0.63 eV, against a bar of 0.40 and 1.31 for predicting no change", "least_change_taken_as_resolved": "0.65 eV"}, "hole barrier": {"bar": "missed, with an error in a change of substrate of 0.80 eV, against a bar of 0.40 and 1.71 for predicting no change", "least_change_taken_as_resolved": "0.8 eV"}}, "failed": {"a barrier's change between two metals on one substrate": "an error of 0.44 eV, against a bar of 0.40 and 0.38 for predicting no change", "work of separation": "an error in a change of 1.04 J/m², against a bar of 0.45 and 0.54 for predicting no change"}}, "known_limit": "Against measurements of liquid metals on crystals with a gap, this method's works of separation did worse than predicting no change. They are those of ideal, clean faces, and can be many times the measured ones, above all on diamond, SiC and nitrides. Our DFT code often warns that a k-mesh, which is shifted off Γ, lacks the crystal's symmetry. For 107 bulk crystals with that warning, the HSE06 gaps were within 0.1 eV of VASP's. Its effect on the slabs is untested.", "warnings": ["Nothing tests how far the two crystals would react in time, or whether this interface could be grown. Other faces, endings or oxygen contents can give very different values."], "caution": "Some of these results are doubtful; see the notes after them.", "substrate": {"formula": "ZnAl2Te4", "space_group": "I-4", "lattice_lengths_A": [6.006, 6.006, 11.836], "face": "(100)", "cells_in_the_ending": 1, "outer_planes_before_relaxing": "Te₂, ZnAl₂ at 1.6 Å (the cut goes through a plane of Te₄, and leaves it partly filled, with Te₂)", "on_the_relaxed_bare_face": "each element's outermost atom lies at a depth of 0.0 Å for Te, 1.5 Å for Al and 2.0 Å for Zn", "hse06_gap_eV": 2.2, "r2scan_rvv10_gap_without_spin_orbit_coupling_eV": 2.06, "spin_orbit_coupling_included": true, "bare_ionisation_energy_eV": 6.1, "bare_electron_affinity_eV": 3.9}, "film": {"formula": "FeAl3Si2", "space_group": "Pbcn", "lattice_lengths_A": [6.012, 6.014, 9.382], "face": "(001)", "cells_in_the_ending": 1, "outer_planes_before_relaxing": "Al₂, Al₂Si₂ at 1.4 Å, Fe₂ at 2.3 Å", "on_the_relaxed_bare_face": "each element's outermost atom lies at a depth of 0.0 Å for Al, 1.6 Å for Si and 2.5 Å for Fe", "note": "The lattice lengths are the unstrained crystal's, and the bare levels the strained film's.", "bare_work_function_eV": 4.7}, "fit": "2 cells of FeAl₃Si₂(001) on 1 of ZnAl₂Te₄(100), with [010] along [010], in 71.1 Å² and 114 atoms; the film is strained by −0.1% and −1.6% in the plane and +0.5% along its normal", "values": {"electron_barrier_eV": 1.52, "hole_barrier_eV": 0.68, "work_of_separation_J_per_m2": 1.1, "shortest_distance_across_A": 2.58, "interface_dipole_eV": -0.71}, "standard_errors": {}, "definitions": {"electron_barrier_eV": "The substrate's conduction edge less the Fermi level.", "hole_barrier_eV": "The Fermi level less the substrate's valence edge.", "work_of_separation_J_per_m2": "The energy to part the interface into two relaxed slabs, with the film still strained.", "shortest_distance_across_A": "The shortest distance between an atom of the substrate and one of the film.", "interface_dipole_eV": "How far joining raises the film's levels against the substrate's, from where a common vacuum level puts them."}, "search": ["the learned potential PET-MAD, with D3's dispersion, relaxed 96 placings of 3 pairs of endings, and has a work of separation of 1.08 J/m² for this one", "ZnAl₂Te₄ ends, before relaxing and in one cell of its face, in Te₂, ZnAl₂ at 1.6 Å (the cut goes through a plane of Te₄, and leaves it partly filled, with Te₂)", "FeAl₃Si₂ ends, before relaxing and in one cell of its face, in Al₂, Al₂Si₂ at 1.4 Å, Fe₂ at 2.3 Å"], "other_endings": ["in the same DFT with FeAl₃Si₂ ending in Al, Al₂Si₂ at 1.4 Å, Fe₂ at 2.3 Å (the cut goes through a plane of Al₂, and leaves it partly filled, with Al), which ranks 0.27 J/m² behind: electron barrier 1.30 eV, hole barrier 0.89 eV, dipole −0.47 eV and work of separation 0.87 J/m², with a bare work function of 4.73 eV for FeAl₃Si₂ and Al–Zn nearest across (its joined cell's furthest atom, of Zn, moved 0.81 Å)", "in the same DFT with FeAl₃Si₂ ending in Al₂Si₂, Fe₂ at 1.1 Å, Al₂Si₂ at 2.0 Å, which ranks 0.67 J/m² behind: electron barrier 1.22 eV, hole barrier 0.98 eV, dipole −0.87 eV and work of separation 0.43 J/m², with a bare work function of 4.25 eV for FeAl₃Si₂ and Al–Zn nearest across (its joined cell's furthest atom, of Te, moved 0.82 Å)"], "bonding": "shortest distance across 2.58 Å (Al–Zn, the film's atom first); contacts within 1.17 times their covalent radii and 0.7 Å of both atoms' shortest: Al–Zn 2.8 per nm² at 2.58–2.59 Å, Al–Te 7.0 per nm² at 2.59–2.83 Å, Al–Al 1.4 per nm² at 2.68 Å", "structure": {"cell_A": [[6.006, 0.0, 0.0], [0.0, 11.836, 0.0], [0.0, 0.0, 46.08]], "symbols": "Te Te Zn Al Al Te Te Te Te Zn Al Al Te Te Te Te Zn Al Al Te Te Te Te Zn Al Al Te Te Te Te Zn Al Al Te Te Te Te Zn Al Al Te Te Al Al Si Si Fe Fe Si Si Al Al Al Al Al Al Si Si Fe Fe Si Si Al Al Al Al Al Al Si Si Fe Fe Si Si Al Al Al Al Al Al Si Si Fe Fe Si Si Al Al Al Al Al Al Si Si Fe Fe Si Si Al Al Al Al Al Al Si Si Fe Fe Si Si Al Al Al Al", "substrate_atoms": 42, "positions_from_the_learned_potential_A": [[4.56, 7.34, 7.02], [1.44, 10.41, 7.11], [3.4, 6.43, 9.05], [2.59, 11.36, 9.12], [5.97, 8.82, 8.53], [1.43, 1.6, 10.13], [4.59, 4.35, 10.16], [4.51, 10.21, 10.35], [1.48, 7.56, 10.36], [6.0, 0.03, 11.77], [0.01, 5.9, 11.75], [3.02, 2.97, 11.76], [4.44, 7.49, 13.17], [1.59, 10.27, 13.19], [1.41, 4.35, 13.32], [4.57, 1.57, 13.34], [3.0, 5.92, 14.76], [3.0, 0.0, 14.76], [0.0, 8.88, 14.76], [1.43, 1.57, 16.17], [4.59, 4.35, 16.19], [4.42, 10.27, 16.33], [1.57, 7.49, 16.35], [0.0, 0.0, 17.76], [0.0, 5.92, 17.76], [3.0, 2.96, 17.76], [4.44, 7.49, 19.17], [1.59, 10.27, 19.19], [1.41, 4.35, 19.33], [4.57, 1.57, 19.35], [2.89, 6.03, 20.77], [3.12, 11.71, 20.75], [5.96, 8.93, 20.77], [1.54, 1.15, 22.44], [4.73, 4.45, 21.87], [4.52, 10.32, 22.42], [1.46, 7.59, 22.46], [1.88, 11.14, 24.5], [5.67, 6.04, 23.79], [3.24, 2.91, 23.3], [1.96, 4.76, 24.69], [4.99, 1.72, 24.86], [4.48, 4.05, 39.06], [1.48, 5.24, 39.06], [2.66, 2.25, 38.78], [5.65, 1.13, 38.78], [3.6, 0.24, 38.0], [0.6, 3.14, 38.0], [5.66, 5.13, 37.11], [2.65, 4.16, 37.1], [1.49, 0.98, 36.91], [4.49, 2.39, 36.91], [3.73, 0.21, 35.67], [0.72, 3.16, 35.66], [5.93, 5.32, 34.4], [2.9, 3.99, 34.39], [1.76, 1.18, 34.21], [4.74, 2.2, 34.22], [3.79, 0.21, 33.32], [0.78, 3.17, 33.32], [4.76, 4.14, 32.43], [1.74, 5.16, 32.41], [2.93, 2.36, 32.24], [5.9, 1.03, 32.24], [0.72, 3.19, 30.98], [3.72, 0.18, 30.99], [4.51, 3.92, 29.73], [1.48, 5.37, 29.67], [2.61, 2.14, 29.58], [5.62, 1.21, 29.52], [3.58, 0.17, 28.66], [0.6, 3.17, 28.64], [5.68, 5.18, 27.82], [2.71, 4.04, 27.89], [1.53, 1.01, 27.51], [4.34, 2.19, 27.53], [3.7, 11.47, 26.22], [0.57, 3.3, 26.33], [4.48, 9.97, 39.06], [1.48, 11.16, 39.06], [2.66, 8.17, 38.78], [5.65, 7.04, 38.78], [3.6, 6.16, 38.0], [0.6, 9.05, 38.0], [5.66, 11.05, 37.11], [2.65, 10.08, 37.1], [1.49, 6.9, 36.91], [4.49, 8.31, 36.91], [3.73, 6.13, 35.67], [0.72, 9.07, 35.66], [5.93, 11.24, 34.4], [2.9, 9.9, 34.39], [1.76, 7.1, 34.21], [4.74, 8.12, 34.22], [3.79, 6.13, 33.32], [0.78, 9.09, 33.32], [4.76, 10.06, 32.43], [1.74, 11.07, 32.41], [2.93, 8.28, 32.24], [5.9, 6.94, 32.24], [0.72, 9.08, 30.97], [3.72, 6.11, 30.95], [4.48, 9.83, 29.74], [1.45, 11.29, 29.76], [2.62, 8.04, 29.49], [5.62, 7.14, 29.47], [3.61, 6.1, 28.53], [0.58, 9.12, 28.64], [5.63, 11.12, 27.85], [2.62, 9.96, 27.95], [1.46, 7.05, 27.43], [4.49, 8.31, 27.44], [4.16, 6.03, 26.03], [0.63, 9.53, 26.11]], "relaxed_positions_A": [[4.56, 7.34, 7.02], [1.44, 10.41, 7.11], [3.4, 6.43, 9.05], [2.59, 11.36, 9.12], [5.97, 8.82, 8.53], [1.43, 1.6, 10.13], [4.59, 4.35, 10.16], [4.51, 10.21, 10.35], [1.48, 7.56, 10.36], [6.0, 0.03, 11.77], [0.01, 5.9, 11.75], [3.02, 2.97, 11.76], [4.44, 7.49, 13.17], [1.59, 10.27, 13.19], [1.41, 4.35, 13.32], [4.57, 1.57, 13.34], [3.0, 5.92, 14.76], [3.0, 0.0, 14.76], [0.0, 8.88, 14.76], [1.43, 1.57, 16.17], [4.59, 4.35, 16.19], [4.42, 10.27, 16.33], [1.57, 7.49, 16.35], [0.0, 0.0, 17.76], [0.0, 5.92, 17.76], [3.0, 2.96, 17.76], [4.44, 7.49, 19.17], [1.59, 10.27, 19.19], [1.41, 4.35, 19.33], [4.57, 1.57, 19.35], [2.9, 6.02, 20.76], [3.13, 11.7, 20.75], [5.97, 8.93, 20.77], [1.55, 1.13, 22.45], [4.74, 4.46, 21.9], [4.53, 10.31, 22.41], [1.48, 7.58, 22.44], [1.75, 11.2, 24.6], [5.66, 6.1, 23.81], [3.25, 2.9, 23.31], [1.97, 4.77, 24.7], [5.03, 1.7, 24.86], [4.45, 4.07, 39.1], [1.45, 5.26, 39.1], [2.63, 2.27, 38.82], [5.63, 1.15, 38.82], [3.57, 0.26, 38.04], [0.57, 3.16, 38.04], [5.63, 5.15, 37.15], [2.62, 4.18, 37.15], [1.46, 1.0, 36.96], [4.46, 2.41, 36.96], [3.7, 0.23, 35.71], [0.69, 3.18, 35.71], [5.91, 5.34, 34.44], [2.87, 4.01, 34.43], [1.73, 1.2, 34.25], [4.71, 2.22, 34.26], [3.76, 0.23, 33.36], [0.75, 3.19, 33.36], [4.73, 4.16, 32.47], [1.71, 5.18, 32.46], [2.9, 2.38, 32.28], [5.87, 1.05, 32.29], [0.7, 3.2, 31.01], [3.7, 0.2, 31.02], [4.5, 3.96, 29.75], [1.47, 5.35, 29.7], [2.59, 2.16, 29.6], [5.62, 1.22, 29.53], [3.58, 0.17, 28.68], [0.58, 3.18, 28.65], [5.65, 5.2, 27.84], [2.71, 4.02, 27.91], [1.54, 1.07, 27.53], [4.35, 2.21, 27.55], [3.72, 11.51, 26.23], [0.49, 3.38, 26.32], [4.45, 9.99, 39.1], [1.45, 11.18, 39.1], [2.63, 8.19, 38.82], [5.63, 7.06, 38.82], [3.57, 6.18, 38.04], [0.57, 9.07, 38.04], [5.63, 11.07, 37.15], [2.62, 10.1, 37.15], [1.46, 6.92, 36.96], [4.46, 8.33, 36.96], [3.7, 6.15, 35.71], [0.69, 9.09, 35.71], [5.91, 11.26, 34.44], [2.87, 9.92, 34.43], [1.73, 7.12, 34.25], [4.71, 8.14, 34.26], [3.76, 6.15, 33.36], [0.75, 9.11, 33.36], [4.73, 10.08, 32.47], [1.71, 11.09, 32.46], [2.9, 8.3, 32.28], [5.87, 6.96, 32.29], [0.69, 9.1, 31.01], [3.7, 6.13, 30.98], [4.48, 9.88, 29.76], [1.46, 11.28, 29.77], [2.6, 8.06, 29.53], [5.61, 7.15, 29.51], [3.59, 6.12, 28.56], [0.57, 9.13, 28.67], [5.66, 11.16, 27.86], [2.62, 9.94, 27.95], [1.42, 7.04, 27.51], [4.46, 8.27, 27.49], [4.17, 5.97, 26.02], [0.53, 9.49, 26.11]], "largest_force_eV_per_A": 0.027}, "notes_on_the_results": {"warnings": ["ZnAl₂Te₄'s bare levels, and so the dipole, are those of its partly filled plane, and may be far from a real surface's. So may the line-up, where the crystals hardly bond.", "The joined cell has rearranged, moving an atom of Zn in ZnAl₂Te₄ by 2.0 Å, and another search could end elsewhere.", "The crystals have begun to react or mix, and the values include that. These atoms have lost at least half of their shortest bonds to their own crystal, and are bonded to the other: 1 Zn of ZnAl₂Te₄ (from Te to Al) and 1 Te of ZnAl₂Te₄ (from Zn to Al)."]}, "run_times": ["structure search with the learned potential PET-MAD and D3 (114 atoms): 471 s on 16 vCPUs (AMD EPYC).", "r²SCAN+rVV10 potentials and edges of a bulk crystal in our DFT code (7 atoms): 11 s on 16 vCPUs (Intel Xeon).", "HSE06 band edges of a bulk crystal in our DFT code (7 atoms): 9 s on 16 vCPUs (AMD EPYC).", "r²SCAN+rVV10 relaxation of a slab in our DFT code, 7 runs (42 to 114 atoms): 47 to 550 s each on 16 vCPUs (AMD EPYC, Intel Xeon).", "r²SCAN+rVV10 single point of a slab in our DFT code, 7 runs (42 to 114 atoms): 58 to 366 s each on 16 vCPUs (AMD EPYC, Intel Xeon)."]}